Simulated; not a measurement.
{"series": "Thermal ALD from [RhCl(CO)2]2 and SiH4", "what_changes": "the film or its face", "about": "These values are gathered from the members' own records, and the series may have further members that aren't given here. A pair of members is compared in the methods that have both. The methods disagree on it if two put it in opposite orders, each by more than any stated margin, and it's otherwise too close to tell if one is within that margin. Signs are counted likewise. A percentage is null where the mean size is within the margin. Agreement between methods doesn't show that they're right.", "quantities": [{"quantity": "the lowest temperature at which the film grows, limited or not, in K", "methods_and_checks": ["Our own mean-field simulations of thermal ALD on one face of the film, every 25 °C from 50 to 650 °C, with rate constants from plane-wave DFT: rev-vdW-DF2's structures and vibrations, and each functional's single points. Doses are 10 Pa of the precursor for 2 s and 100 Pa of each co-reactant for 10 s. optB88-vdW is close kin to rev-vdW-DF2, and RPBE has no dispersion, which can give a molecule a false barrier to landing. The model has only the film's own surface and buries free carbon only where a quantity says so, so it can miss the decomposition that ends a real window. It assumes that by-products never return, so that an uphill cycle can run, that a dose of Si or B limits itself, and that just one layer of a compound film can react in a cycle, and mixes freely. It also assumes that H and a co-reactant's own species don't crowd the precursor's, though in DFT's layers they do. Many windows rest on that, so a note gives rev-vdW-DF2's value with shared crowding where it differs. Each cycle has its own list of steps, whose choice can change a carbon-bearing precursor's growth hundreds of times, and decide whether there is any. A full layer can jam, since a step's products need their whole size in it, which can give a false lack of growth. Growth counts as the film's where it's near its composition, the precursor doesn't go on depositing with its residues, and no one foreign solid stays favoured, with over one atom a nm² of its foreign elements on the face, through all the doses (in unlimited growth, the precursor's) of the last cycle, or of most of the last ones where they swing. One usually is after some dose, so a real film may be impure. Growth doesn't count as self-limited where a longer dose of the precursor, or of a co-reactant with Al or Zn, was found to raise the deposit steeply, to several layers. All four functionals put every checked deposition from a halide, a carbonyl or RuO4 too far uphill, by about half of its enthalpy's mean size, so a lack of growth, or etching, may be false even where they agree. This model missed our pass mark against published processes (70% of each outcome right, and temperatures within 50 K, better than guessing their median and 75% in order). So did an earlier version, whose cases guided its changes. It ran at its own doses, on flat faces, and is fitted to no case, but wasn't built blind to any. Growth counted, self-limited or not, at any temperature that the paper tried, unless one foreign solid stayed favoured. The figures are rev-vdW-DF2's. Its new cases are too few for a pass. Of 6 processes that grew the metal, it grew it in 3, but all of those are just old cases with one more dose. In 6 that grew an oxide or a nitride, it grew no metal, but nothing else either. For 7 precursors, its temperatures of decomposition were a mean 219 K from the published ones (42% of the absolute temperature; +162 K with its sign), or 120 K (23%; +40 K) if their carbon can become graphite, against 85 K for guessing their median. Many of the published ones are only upper bounds, and one is disputed. On the old cases, which are no test of the changes, it grew the metal in 19 of the 24 that did (RPBE in 4, and rev-vdW-DF2 in 2 if every adsorbate crowds every other), and wrongly in 3 of the 11 that didn't. It was off by 78 K (16%; +58 K) in 18 lowest reported temperatures of growth, against 47 K for guessing, and by 267 K (50%; +255 K) in 8 of decomposition, or 126 K (24%; +37 K) with graphite, against 86 K. Temperatures outside 50 to 650 °C count as those ends, and without graphite 9 of the 15 precursors didn't decompose below 650 °C. Most of the processes that grew the metal burn the ligands of Ru, Rh or Ir, and none confirms the model's growth from a chloride, or of a silicide or an aluminide. The model also missed our pass mark on published processes for Co, Cu, Ni, Pt, W and four nitrides, with no silicide or aluminide among them. They were listed beforehand, but the model was then changed after runs on closely related cycles, and a few weren't calculated. In rev-vdW-DF2 it grew the metal in 13 of 15 that did (7 if every adsorbate crowds every other, and 4 in RPBE), though two of those were only a Cu precursor's own decomposition. The count stayed at 13 until more of nitrogen's steps were added, which made it 14, but that came after these results had been seen, so the gain is no test. It grew the metal in just 2 of 12 more that had been set aside as poorer tests. It grew a conducting nitride in 2 of 10 that did, and only from 450 °C. Of 28 that gave an oxide, another nitride or nothing, it wrongly grew the conductor in 11 (4 with that crowding), and nothing in 14. With O₂ or O₃ as the only co-reactant, all 12 processes of Co, Cu, Ni and W really gave oxides, but it gave the metal in 7. It was off by a mean 122 K (23% of the absolute temperature; +89 K with its sign) in 11 lowest reported temperatures of growth, most of all on the nitrides, against 79 K for guessing their median. In 11 temperatures of decomposition, many only bounds and none on Cu or Ni, it was off by 264 K (51%; +264 K), or 135 K (26%; +84 K) with graphite, against 66 K. Those figures count as 650 °C the 2 that didn't grow below that, and the 7 that didn't decompose (1 with graphite)."], "members": [{"member": "MnP-type RhSi(011)", "note": "With shared crowding, 423 K. The cycles already deposit from 423 K in optB88-vdW (solid SiO2), and only the favouring of that solid keeps this from counting. How much of it would form wasn't calculated. Any metal from the precursor by itself grows at this compound face's rates, though it would soon cover the face, so such growth may be false. The precursor's carbon has no sink in the model's main runs, so any that stays shuts the face, and limits the growth by assumption. A lack of deposition by the precursor alone, or a window's upper end, is therefore no sign that it's stable. Only bare C atoms and chains become graphite, so any other fragments can jam the face, and delay that by over 100 K. RhCl3 (which is assumed to be as volatile as RhI3) leaves as fast as its vapour pressure in the model allows at 550 to 625 °C in r²SCAN+rVV10. That rate is an upper bound, and the pressure can be several powers of ten off, so any etching, onset or end of growth there is unsure. In rev-vdW-DF2 at 275 °C more of the metal goes into Rh3Si4 than into RhSi. It counts as the film because the whole deposit is within 9 at.% of its composition. In rev-vdW-DF2 at 250 to 400 °C a dose converts or removes nearly all of the main solid in the one layer within reach, so with a deeper reach it might go on. Near or below the simulated amounts of Cl*, DFT's layers rebuild the face or react, so their saturation is unsure, and a real face may go on reacting.", "rev-vdW-DF2": 398.0, "r²SCAN+rVV10": 423.0, "optB88-vdW": 473.0, "RPBE": 373.0}, {"member": "Rh(100)", "note": "With shared crowding, none. The cycles already deposit from 323 K in rev-vdW-DF2 (solid Si), 348 K in r²SCAN+rVV10 (solid Rh3Si4), 323 K in optB88-vdW (solid RhSi) and 323 K in RPBE (solid Rh3Si4), and only the favouring of that solid keeps this from counting. How much of it would form wasn't calculated. The precursor's carbon has no sink in the model's main runs, so any that stays shuts the face, and limits the growth by assumption. A lack of deposition by the precursor alone, or a window's upper end, is therefore no sign that it's stable. Only bare C atoms and chains become graphite, so any other fragments can jam the face, and delay that by over 100 K. RhCl3 (which is assumed to be as volatile as RhI3) leaves as fast as its vapour pressure in the model allows at 475 to 575 °C in rev-vdW-DF2; 550 to 650 °C in r²SCAN+rVV10; 525 to 650 °C in optB88-vdW. That rate is an upper bound, and the pressure can be several powers of ten off, so any etching, onset or end of growth there is unsure. It may be saturated, since one layer of Si or B can reduce about 70. At 50 °C in RPBE the cycles don't settle, but swing, and their mean is given. Such swings need the model's uniform layer, and may not be real.", "rev-vdW-DF2": 523.0, "r²SCAN+rVV10": 573.0, "optB88-vdW": 498.0, "RPBE": 448.0}, {"member": "Rh(111)", "note": "With shared crowding, none. The cycles already deposit from 398 K in rev-vdW-DF2 (solid RhSi), 398 K in r²SCAN+rVV10 (solid RhSi), 373 K in optB88-vdW (solid RhSi) and 348 K in RPBE (solid RhSi), and only the favouring of that solid keeps this from counting. How much of it would form wasn't calculated. The precursor's carbon has no sink in the model's main runs, so any that stays shuts the face, and limits the growth by assumption. A lack of deposition by the precursor alone, or a window's upper end, is therefore no sign that it's stable. In the other limit, if its carbon can also become graphite with no barrier, which may be too easy, the precursor alone first goes on depositing at 250 °C in rev-vdW-DF2. Only bare C atoms and chains become graphite, so any other fragments can jam the face, and delay that by over 100 K. RhCl3 (which is assumed to be as volatile as RhI3) leaves as fast as its vapour pressure in the model allows at 475 to 650 °C in rev-vdW-DF2; 550 to 650 °C in r²SCAN+rVV10; 525 to 650 °C in optB88-vdW. That rate is an upper bound, and the pressure can be several powers of ten off, so any etching, onset or end of growth there is unsure. It may be saturated, since one layer of Si or B can reduce about 70. At 75 °C in RPBE the cycles don't settle, but swing, and their mean is given. Such swings need the model's uniform layer, and may not be real.", "rev-vdW-DF2": 548.0, "r²SCAN+rVV10": 598.0, "optB88-vdW": 548.0, "RPBE": 523.0}, {"member": "Rh(211)", "note": "With shared crowding, none. The cycles already deposit from 373 K in rev-vdW-DF2 (solid Rh3Si4), 423 K in r²SCAN+rVV10 (solid Si), 348 K in optB88-vdW (solid Si) and 398 K in RPBE (solid RhSi), and only the favouring of that solid keeps this from counting. How much of it would form wasn't calculated. In the model all sites are alike, and each fragment and top has the best place that was found, so on this face every site can act as the step's edge, and the terraces have no paths of their own. The precursor's carbon has no sink in the model's main runs, so any that stays shuts the face, and limits the growth by assumption. A lack of deposition by the precursor alone, or a window's upper end, is therefore no sign that it's stable. Only bare C atoms and chains become graphite, so any other fragments can jam the face, and delay that by over 100 K. RhCl3 (which is assumed to be as volatile as RhI3) leaves as fast as its vapour pressure in the model allows at 475 to 575 °C in rev-vdW-DF2; 550 to 650 °C in r²SCAN+rVV10; 525 to 650 °C in optB88-vdW. That rate is an upper bound, and the pressure can be several powers of ten off, so any etching, onset or end of growth there is unsure. It may be saturated, since one layer of Si or B can reduce about 70. Such swings need the model's uniform layer, and may not be real. Near or below the simulated amounts of Si*, DFT's layers rebuild the face or react, so their saturation is unsure, and a real face may go on reacting.", "rev-vdW-DF2": 473.0, "r²SCAN+rVV10": 523.0, "optB88-vdW": 448.0, "RPBE": 448.0}], "agreement": {"margin": 25.0, "all methods but RPBE": {"on_each_member's_sign": {"agree": 4, "disagree": 0}, "on_each_pair's_order": {"agree": 3, "disagree": 0, "too_close_to_tell": 3}}, "all methods": {"on_each_member's_sign": {"agree": 4, "disagree": 0}, "on_each_pair's_order": {"agree": 2, "disagree": 0, "too_close_to_tell": 4}}, "r²SCAN+rVV10 against rev-vdW-DF2": {"on_each_member's_sign": {"agree": 4, "disagree": 0}, "on_each_pair's_order": {"agree": 5, "disagree": 0, "too_close_to_tell": 1}, "mean_difference": 43.8, "mean_absolute_difference_as_percent_of_the_mean_size": 9.0, "mean_absolute_difference_in_changes_between_members_as_percent_of_their_mean_size": 15.0}, "optB88-vdW against rev-vdW-DF2": {"on_each_member's_sign": {"agree": 4, "disagree": 0}, "on_each_pair's_order": {"agree": 3, "disagree": 0, "too_close_to_tell": 3}, "mean_difference": 6.25, "mean_absolute_difference_as_percent_of_the_mean_size": 6.4, "mean_absolute_difference_in_changes_between_members_as_percent_of_their_mean_size": 65.0}, "RPBE against rev-vdW-DF2": {"on_each_member's_sign": {"agree": 4, "disagree": 0}, "on_each_pair's_order": {"agree": 4, "disagree": 0, "too_close_to_tell": 2}, "mean_difference": -37.5, "mean_absolute_difference_as_percent_of_the_mean_size": 7.7, "mean_absolute_difference_in_changes_between_members_as_percent_of_their_mean_size": 30.0}}}, {"quantity": "the lowest temperature at which the precursor by itself goes on depositing its metal, or a carbide, nitride, oxide or phosphide of it, in K", "methods_and_checks": ["Our own mean-field simulations of thermal ALD on one face of the film, every 25 °C from 50 to 650 °C, with rate constants from plane-wave DFT: rev-vdW-DF2's structures and vibrations, and each functional's single points. Doses are 10 Pa of the precursor for 2 s and 100 Pa of each co-reactant for 10 s. optB88-vdW is close kin to rev-vdW-DF2, and RPBE has no dispersion, which can give a molecule a false barrier to landing. The model has only the film's own surface and buries free carbon only where a quantity says so, so it can miss the decomposition that ends a real window. It assumes that by-products never return, so that an uphill cycle can run, that a dose of Si or B limits itself, and that just one layer of a compound film can react in a cycle, and mixes freely. It also assumes that H and a co-reactant's own species don't crowd the precursor's, though in DFT's layers they do. Many windows rest on that, so a note gives rev-vdW-DF2's value with shared crowding where it differs. Each cycle has its own list of steps, whose choice can change a carbon-bearing precursor's growth hundreds of times, and decide whether there is any. A full layer can jam, since a step's products need their whole size in it, which can give a false lack of growth. Growth counts as the film's where it's near its composition, the precursor doesn't go on depositing with its residues, and no one foreign solid stays favoured, with over one atom a nm² of its foreign elements on the face, through all the doses (in unlimited growth, the precursor's) of the last cycle, or of most of the last ones where they swing. One usually is after some dose, so a real film may be impure. Growth doesn't count as self-limited where a longer dose of the precursor, or of a co-reactant with Al or Zn, was found to raise the deposit steeply, to several layers. All four functionals put every checked deposition from a halide, a carbonyl or RuO4 too far uphill, by about half of its enthalpy's mean size, so a lack of growth, or etching, may be false even where they agree. This model missed our pass mark against published processes (70% of each outcome right, and temperatures within 50 K, better than guessing their median and 75% in order). So did an earlier version, whose cases guided its changes. It ran at its own doses, on flat faces, and is fitted to no case, but wasn't built blind to any. Growth counted, self-limited or not, at any temperature that the paper tried, unless one foreign solid stayed favoured. The figures are rev-vdW-DF2's. Its new cases are too few for a pass. Of 6 processes that grew the metal, it grew it in 3, but all of those are just old cases with one more dose. In 6 that grew an oxide or a nitride, it grew no metal, but nothing else either. For 7 precursors, its temperatures of decomposition were a mean 219 K from the published ones (42% of the absolute temperature; +162 K with its sign), or 120 K (23%; +40 K) if their carbon can become graphite, against 85 K for guessing their median. Many of the published ones are only upper bounds, and one is disputed. On the old cases, which are no test of the changes, it grew the metal in 19 of the 24 that did (RPBE in 4, and rev-vdW-DF2 in 2 if every adsorbate crowds every other), and wrongly in 3 of the 11 that didn't. It was off by 78 K (16%; +58 K) in 18 lowest reported temperatures of growth, against 47 K for guessing, and by 267 K (50%; +255 K) in 8 of decomposition, or 126 K (24%; +37 K) with graphite, against 86 K. Temperatures outside 50 to 650 °C count as those ends, and without graphite 9 of the 15 precursors didn't decompose below 650 °C. Most of the processes that grew the metal burn the ligands of Ru, Rh or Ir, and none confirms the model's growth from a chloride, or of a silicide or an aluminide. The model also missed our pass mark on published processes for Co, Cu, Ni, Pt, W and four nitrides, with no silicide or aluminide among them. They were listed beforehand, but the model was then changed after runs on closely related cycles, and a few weren't calculated. In rev-vdW-DF2 it grew the metal in 13 of 15 that did (7 if every adsorbate crowds every other, and 4 in RPBE), though two of those were only a Cu precursor's own decomposition. The count stayed at 13 until more of nitrogen's steps were added, which made it 14, but that came after these results had been seen, so the gain is no test. It grew the metal in just 2 of 12 more that had been set aside as poorer tests. It grew a conducting nitride in 2 of 10 that did, and only from 450 °C. Of 28 that gave an oxide, another nitride or nothing, it wrongly grew the conductor in 11 (4 with that crowding), and nothing in 14. With O₂ or O₃ as the only co-reactant, all 12 processes of Co, Cu, Ni and W really gave oxides, but it gave the metal in 7. It was off by a mean 122 K (23% of the absolute temperature; +89 K with its sign) in 11 lowest reported temperatures of growth, most of all on the nitrides, against 79 K for guessing their median. In 11 temperatures of decomposition, many only bounds and none on Cu or Ni, it was off by 264 K (51%; +264 K), or 135 K (26%; +84 K) with graphite, against 66 K. Those figures count as 650 °C the 2 that didn't grow below that, and the 7 that didn't decompose (1 with graphite)."], "members": [{"member": "MnP-type RhSi(011)", "note": "Any metal from the precursor by itself grows at this compound face's rates, though it would soon cover the face, so such growth may be false. The precursor's carbon has no sink in the model's main runs, so any that stays shuts the face, and limits the growth by assumption. A lack of deposition by the precursor alone, or a window's upper end, is therefore no sign that it's stable. Only bare C atoms and chains become graphite, so any other fragments can jam the face, and delay that by over 100 K. RhCl3 (which is assumed to be as volatile as RhI3) leaves as fast as its vapour pressure in the model allows at 550 to 625 °C in r²SCAN+rVV10. That rate is an upper bound, and the pressure can be several powers of ten off, so any etching, onset or end of growth there is unsure. Near or below the simulated amounts of Cl*, DFT's layers rebuild the face or react, so their saturation is unsure, and a real face may go on reacting.", "rev-vdW-DF2": 598.0, "r²SCAN+rVV10": 648.0, "optB88-vdW": 623.0, "RPBE": 648.0}, {"member": "Rh(100)", "note": "The precursor's carbon has no sink in the model's main runs, so any that stays shuts the face, and limits the growth by assumption. A lack of deposition by the precursor alone, or a window's upper end, is therefore no sign that it's stable. Only bare C atoms and chains become graphite, so any other fragments can jam the face, and delay that by over 100 K. RhCl3 (which is assumed to be as volatile as RhI3) leaves as fast as its vapour pressure in the model allows at 475 to 575 °C in rev-vdW-DF2; 550 to 650 °C in r²SCAN+rVV10; 525 to 650 °C in optB88-vdW. That rate is an upper bound, and the pressure can be several powers of ten off, so any etching, onset or end of growth there is unsure.", "rev-vdW-DF2": 473.0, "r²SCAN+rVV10": 548.0, "optB88-vdW": 473.0, "RPBE": 448.0}, {"member": "Rh(111)", "note": "The precursor's carbon has no sink in the model's main runs, so any that stays shuts the face, and limits the growth by assumption. A lack of deposition by the precursor alone, or a window's upper end, is therefore no sign that it's stable. In the other limit, if its carbon can also become graphite with no barrier, which may be too easy, the precursor alone first goes on depositing at 250 °C in rev-vdW-DF2. Only bare C atoms and chains become graphite, so any other fragments can jam the face, and delay that by over 100 K. RhCl3 (which is assumed to be as volatile as RhI3) leaves as fast as its vapour pressure in the model allows at 475 to 650 °C in rev-vdW-DF2; 550 to 650 °C in r²SCAN+rVV10; 525 to 650 °C in optB88-vdW. That rate is an upper bound, and the pressure can be several powers of ten off, so any etching, onset or end of growth there is unsure.", "rev-vdW-DF2": 523.0, "r²SCAN+rVV10": 573.0, "optB88-vdW": 523.0, "RPBE": 423.0}, {"member": "Rh(211)", "note": "In the model all sites are alike, and each fragment and top has the best place that was found, so on this face every site can act as the step's edge, and the terraces have no paths of their own. The precursor's carbon has no sink in the model's main runs, so any that stays shuts the face, and limits the growth by assumption. A lack of deposition by the precursor alone, or a window's upper end, is therefore no sign that it's stable. Only bare C atoms and chains become graphite, so any other fragments can jam the face, and delay that by over 100 K. RhCl3 (which is assumed to be as volatile as RhI3) leaves as fast as its vapour pressure in the model allows at 475 to 575 °C in rev-vdW-DF2; 550 to 650 °C in r²SCAN+rVV10; 525 to 650 °C in optB88-vdW. That rate is an upper bound, and the pressure can be several powers of ten off, so any etching, onset or end of growth there is unsure.", "rev-vdW-DF2": 448.0, "r²SCAN+rVV10": 498.0, "optB88-vdW": 473.0, "RPBE": 423.0}], "agreement": {"margin": 25.0, "all methods but RPBE": {"on_each_member's_sign": {"agree": 4, "disagree": 0}, "on_each_pair's_order": {"agree": 4, "disagree": 0, "too_close_to_tell": 2}}, "all methods": {"on_each_member's_sign": {"agree": 4, "disagree": 0}, "on_each_pair's_order": {"agree": 3, "disagree": 0, "too_close_to_tell": 3}}, "r²SCAN+rVV10 against rev-vdW-DF2": {"on_each_member's_sign": {"agree": 4, "disagree": 0}, "on_each_pair's_order": {"agree": 4, "disagree": 0, "too_close_to_tell": 2}, "mean_difference": 56.2, "mean_absolute_difference_as_percent_of_the_mean_size": 11.0, "mean_absolute_difference_in_changes_between_members_as_percent_of_their_mean_size": 15.0}, "optB88-vdW against rev-vdW-DF2": {"on_each_member's_sign": {"agree": 4, "disagree": 0}, "on_each_pair's_order": {"agree": 5, "disagree": 0, "too_close_to_tell": 1}, "mean_difference": 12.5, "mean_absolute_difference_as_percent_of_the_mean_size": 2.4, "mean_absolute_difference_in_changes_between_members_as_percent_of_their_mean_size": 20.0}, "RPBE against rev-vdW-DF2": {"on_each_member's_sign": {"agree": 4, "disagree": 0}, "on_each_pair's_order": {"agree": 3, "disagree": 0, "too_close_to_tell": 3}, "mean_difference": -25.0, "mean_absolute_difference_as_percent_of_the_mean_size": 9.8, "mean_absolute_difference_in_changes_between_members_as_percent_of_their_mean_size": 90.0}}}, {"quantity": "the lowest temperature at which the precursor by itself goes on depositing if its carbon can also become graphite with no barrier, in K", "methods_and_checks": ["Our own mean-field simulations of thermal ALD on one face of the film, every 25 °C from 50 to 650 °C, with rate constants from plane-wave DFT: rev-vdW-DF2's structures and vibrations, and each functional's single points. Doses are 10 Pa of the precursor for 2 s and 100 Pa of each co-reactant for 10 s. optB88-vdW is close kin to rev-vdW-DF2, and RPBE has no dispersion, which can give a molecule a false barrier to landing. The model has only the film's own surface and buries free carbon only where a quantity says so, so it can miss the decomposition that ends a real window. It assumes that by-products never return, so that an uphill cycle can run, that a dose of Si or B limits itself, and that just one layer of a compound film can react in a cycle, and mixes freely. It also assumes that H and a co-reactant's own species don't crowd the precursor's, though in DFT's layers they do. Many windows rest on that, so a note gives rev-vdW-DF2's value with shared crowding where it differs. Each cycle has its own list of steps, whose choice can change a carbon-bearing precursor's growth hundreds of times, and decide whether there is any. A full layer can jam, since a step's products need their whole size in it, which can give a false lack of growth. Growth counts as the film's where it's near its composition, the precursor doesn't go on depositing with its residues, and no one foreign solid stays favoured, with over one atom a nm² of its foreign elements on the face, through all the doses (in unlimited growth, the precursor's) of the last cycle, or of most of the last ones where they swing. One usually is after some dose, so a real film may be impure. Growth doesn't count as self-limited where a longer dose of the precursor, or of a co-reactant with Al or Zn, was found to raise the deposit steeply, to several layers. All four functionals put every checked deposition from a halide, a carbonyl or RuO4 too far uphill, by about half of its enthalpy's mean size, so a lack of growth, or etching, may be false even where they agree. This model missed our pass mark against published processes (70% of each outcome right, and temperatures within 50 K, better than guessing their median and 75% in order). So did an earlier version, whose cases guided its changes. It ran at its own doses, on flat faces, and is fitted to no case, but wasn't built blind to any. Growth counted, self-limited or not, at any temperature that the paper tried, unless one foreign solid stayed favoured. The figures are rev-vdW-DF2's. Its new cases are too few for a pass. Of 6 processes that grew the metal, it grew it in 3, but all of those are just old cases with one more dose. In 6 that grew an oxide or a nitride, it grew no metal, but nothing else either. For 7 precursors, its temperatures of decomposition were a mean 219 K from the published ones (42% of the absolute temperature; +162 K with its sign), or 120 K (23%; +40 K) if their carbon can become graphite, against 85 K for guessing their median. Many of the published ones are only upper bounds, and one is disputed. On the old cases, which are no test of the changes, it grew the metal in 19 of the 24 that did (RPBE in 4, and rev-vdW-DF2 in 2 if every adsorbate crowds every other), and wrongly in 3 of the 11 that didn't. It was off by 78 K (16%; +58 K) in 18 lowest reported temperatures of growth, against 47 K for guessing, and by 267 K (50%; +255 K) in 8 of decomposition, or 126 K (24%; +37 K) with graphite, against 86 K. Temperatures outside 50 to 650 °C count as those ends, and without graphite 9 of the 15 precursors didn't decompose below 650 °C. Most of the processes that grew the metal burn the ligands of Ru, Rh or Ir, and none confirms the model's growth from a chloride, or of a silicide or an aluminide. The model also missed our pass mark on published processes for Co, Cu, Ni, Pt, W and four nitrides, with no silicide or aluminide among them. They were listed beforehand, but the model was then changed after runs on closely related cycles, and a few weren't calculated. In rev-vdW-DF2 it grew the metal in 13 of 15 that did (7 if every adsorbate crowds every other, and 4 in RPBE), though two of those were only a Cu precursor's own decomposition. The count stayed at 13 until more of nitrogen's steps were added, which made it 14, but that came after these results had been seen, so the gain is no test. It grew the metal in just 2 of 12 more that had been set aside as poorer tests. It grew a conducting nitride in 2 of 10 that did, and only from 450 °C. Of 28 that gave an oxide, another nitride or nothing, it wrongly grew the conductor in 11 (4 with that crowding), and nothing in 14. With O₂ or O₃ as the only co-reactant, all 12 processes of Co, Cu, Ni and W really gave oxides, but it gave the metal in 7. It was off by a mean 122 K (23% of the absolute temperature; +89 K with its sign) in 11 lowest reported temperatures of growth, most of all on the nitrides, against 79 K for guessing their median. In 11 temperatures of decomposition, many only bounds and none on Cu or Ni, it was off by 264 K (51%; +264 K), or 135 K (26%; +84 K) with graphite, against 66 K. Those figures count as 650 °C the 2 that didn't grow below that, and the 7 that didn't decompose (1 with graphite)."], "members": [{"member": "MnP-type RhSi(011)", "note": "Any metal from the precursor by itself grows at this compound face's rates, though it would soon cover the face, so such growth may be false. The precursor's carbon has no sink in the model's main runs, so any that stays shuts the face, and limits the growth by assumption. A lack of deposition by the precursor alone, or a window's upper end, is therefore no sign that it's stable. Only bare C atoms and chains become graphite, so any other fragments can jam the face, and delay that by over 100 K. RhCl3 (which is assumed to be as volatile as RhI3) leaves as fast as its vapour pressure in the model allows at 550 to 625 °C in r²SCAN+rVV10. That rate is an upper bound, and the pressure can be several powers of ten off, so any etching, onset or end of growth there is unsure. Near or below the simulated amounts of Cl*, DFT's layers rebuild the face or react, so their saturation is unsure, and a real face may go on reacting.", "rev-vdW-DF2": 598.0, "r²SCAN+rVV10": 648.0, "optB88-vdW": 623.0, "RPBE": 648.0}, {"member": "Rh(100)", "note": "The precursor's carbon has no sink in the model's main runs, so any that stays shuts the face, and limits the growth by assumption. A lack of deposition by the precursor alone, or a window's upper end, is therefore no sign that it's stable. Only bare C atoms and chains become graphite, so any other fragments can jam the face, and delay that by over 100 K. RhCl3 (which is assumed to be as volatile as RhI3) leaves as fast as its vapour pressure in the model allows at 475 to 575 °C in rev-vdW-DF2; 550 to 650 °C in r²SCAN+rVV10; 525 to 650 °C in optB88-vdW. That rate is an upper bound, and the pressure can be several powers of ten off, so any etching, onset or end of growth there is unsure.", "rev-vdW-DF2": 473.0, "r²SCAN+rVV10": 548.0, "optB88-vdW": 473.0, "RPBE": 448.0}, {"member": "Rh(111)", "note": "The precursor's carbon has no sink in the model's main runs, so any that stays shuts the face, and limits the growth by assumption. A lack of deposition by the precursor alone, or a window's upper end, is therefore no sign that it's stable. In the other limit, if its carbon can also become graphite with no barrier, which may be too easy, the precursor alone first goes on depositing at 250 °C in rev-vdW-DF2. Only bare C atoms and chains become graphite, so any other fragments can jam the face, and delay that by over 100 K. RhCl3 (which is assumed to be as volatile as RhI3) leaves as fast as its vapour pressure in the model allows at 475 to 650 °C in rev-vdW-DF2; 550 to 650 °C in r²SCAN+rVV10; 525 to 650 °C in optB88-vdW. That rate is an upper bound, and the pressure can be several powers of ten off, so any etching, onset or end of growth there is unsure.", "rev-vdW-DF2": 523.0, "r²SCAN+rVV10": 573.0, "optB88-vdW": 523.0, "RPBE": 423.0}, {"member": "Rh(211)", "note": "In the model all sites are alike, and each fragment and top has the best place that was found, so on this face every site can act as the step's edge, and the terraces have no paths of their own. The precursor's carbon has no sink in the model's main runs, so any that stays shuts the face, and limits the growth by assumption. A lack of deposition by the precursor alone, or a window's upper end, is therefore no sign that it's stable. Only bare C atoms and chains become graphite, so any other fragments can jam the face, and delay that by over 100 K. RhCl3 (which is assumed to be as volatile as RhI3) leaves as fast as its vapour pressure in the model allows at 475 to 575 °C in rev-vdW-DF2; 550 to 650 °C in r²SCAN+rVV10; 525 to 650 °C in optB88-vdW. That rate is an upper bound, and the pressure can be several powers of ten off, so any etching, onset or end of growth there is unsure.", "rev-vdW-DF2": 448.0, "r²SCAN+rVV10": 498.0, "optB88-vdW": 473.0, "RPBE": 423.0}], "agreement": {"margin": 25.0, "all methods but RPBE": {"on_each_member's_sign": {"agree": 4, "disagree": 0}, "on_each_pair's_order": {"agree": 4, "disagree": 0, "too_close_to_tell": 2}}, "all methods": {"on_each_member's_sign": {"agree": 4, "disagree": 0}, "on_each_pair's_order": {"agree": 3, "disagree": 0, "too_close_to_tell": 3}}, "r²SCAN+rVV10 against rev-vdW-DF2": {"on_each_member's_sign": {"agree": 4, "disagree": 0}, "on_each_pair's_order": {"agree": 4, "disagree": 0, "too_close_to_tell": 2}, "mean_difference": 56.2, "mean_absolute_difference_as_percent_of_the_mean_size": 11.0, "mean_absolute_difference_in_changes_between_members_as_percent_of_their_mean_size": 15.0}, "optB88-vdW against rev-vdW-DF2": {"on_each_member's_sign": {"agree": 4, "disagree": 0}, "on_each_pair's_order": {"agree": 5, "disagree": 0, "too_close_to_tell": 1}, "mean_difference": 12.5, "mean_absolute_difference_as_percent_of_the_mean_size": 2.4, "mean_absolute_difference_in_changes_between_members_as_percent_of_their_mean_size": 20.0}, "RPBE against rev-vdW-DF2": {"on_each_member's_sign": {"agree": 4, "disagree": 0}, "on_each_pair's_order": {"agree": 3, "disagree": 0, "too_close_to_tell": 3}, "mean_difference": -25.0, "mean_absolute_difference_as_percent_of_the_mean_size": 9.8, "mean_absolute_difference_in_changes_between_members_as_percent_of_their_mean_size": 90.0}}}, {"quantity": "the width of the film's window of self-limited growth up to 400 °C, in K (25 for each temperature in it)", "methods_and_checks": ["Our own mean-field simulations of thermal ALD on one face of the film, every 25 °C from 50 to 650 °C, with rate constants from plane-wave DFT: rev-vdW-DF2's structures and vibrations, and each functional's single points. Doses are 10 Pa of the precursor for 2 s and 100 Pa of each co-reactant for 10 s. optB88-vdW is close kin to rev-vdW-DF2, and RPBE has no dispersion, which can give a molecule a false barrier to landing. The model has only the film's own surface and buries free carbon only where a quantity says so, so it can miss the decomposition that ends a real window. It assumes that by-products never return, so that an uphill cycle can run, that a dose of Si or B limits itself, and that just one layer of a compound film can react in a cycle, and mixes freely. It also assumes that H and a co-reactant's own species don't crowd the precursor's, though in DFT's layers they do. Many windows rest on that, so a note gives rev-vdW-DF2's value with shared crowding where it differs. Each cycle has its own list of steps, whose choice can change a carbon-bearing precursor's growth hundreds of times, and decide whether there is any. A full layer can jam, since a step's products need their whole size in it, which can give a false lack of growth. Growth counts as the film's where it's near its composition, the precursor doesn't go on depositing with its residues, and no one foreign solid stays favoured, with over one atom a nm² of its foreign elements on the face, through all the doses (in unlimited growth, the precursor's) of the last cycle, or of most of the last ones where they swing. One usually is after some dose, so a real film may be impure. Growth doesn't count as self-limited where a longer dose of the precursor, or of a co-reactant with Al or Zn, was found to raise the deposit steeply, to several layers. All four functionals put every checked deposition from a halide, a carbonyl or RuO4 too far uphill, by about half of its enthalpy's mean size, so a lack of growth, or etching, may be false even where they agree. This model missed our pass mark against published processes (70% of each outcome right, and temperatures within 50 K, better than guessing their median and 75% in order). So did an earlier version, whose cases guided its changes. It ran at its own doses, on flat faces, and is fitted to no case, but wasn't built blind to any. Growth counted, self-limited or not, at any temperature that the paper tried, unless one foreign solid stayed favoured. The figures are rev-vdW-DF2's. Its new cases are too few for a pass. Of 6 processes that grew the metal, it grew it in 3, but all of those are just old cases with one more dose. In 6 that grew an oxide or a nitride, it grew no metal, but nothing else either. For 7 precursors, its temperatures of decomposition were a mean 219 K from the published ones (42% of the absolute temperature; +162 K with its sign), or 120 K (23%; +40 K) if their carbon can become graphite, against 85 K for guessing their median. Many of the published ones are only upper bounds, and one is disputed. On the old cases, which are no test of the changes, it grew the metal in 19 of the 24 that did (RPBE in 4, and rev-vdW-DF2 in 2 if every adsorbate crowds every other), and wrongly in 3 of the 11 that didn't. It was off by 78 K (16%; +58 K) in 18 lowest reported temperatures of growth, against 47 K for guessing, and by 267 K (50%; +255 K) in 8 of decomposition, or 126 K (24%; +37 K) with graphite, against 86 K. Temperatures outside 50 to 650 °C count as those ends, and without graphite 9 of the 15 precursors didn't decompose below 650 °C. Most of the processes that grew the metal burn the ligands of Ru, Rh or Ir, and none confirms the model's growth from a chloride, or of a silicide or an aluminide. The model also missed our pass mark on published processes for Co, Cu, Ni, Pt, W and four nitrides, with no silicide or aluminide among them. They were listed beforehand, but the model was then changed after runs on closely related cycles, and a few weren't calculated. In rev-vdW-DF2 it grew the metal in 13 of 15 that did (7 if every adsorbate crowds every other, and 4 in RPBE), though two of those were only a Cu precursor's own decomposition. The count stayed at 13 until more of nitrogen's steps were added, which made it 14, but that came after these results had been seen, so the gain is no test. It grew the metal in just 2 of 12 more that had been set aside as poorer tests. It grew a conducting nitride in 2 of 10 that did, and only from 450 °C. Of 28 that gave an oxide, another nitride or nothing, it wrongly grew the conductor in 11 (4 with that crowding), and nothing in 14. With O₂ or O₃ as the only co-reactant, all 12 processes of Co, Cu, Ni and W really gave oxides, but it gave the metal in 7. It was off by a mean 122 K (23% of the absolute temperature; +89 K with its sign) in 11 lowest reported temperatures of growth, most of all on the nitrides, against 79 K for guessing their median. In 11 temperatures of decomposition, many only bounds and none on Cu or Ni, it was off by 264 K (51%; +264 K), or 135 K (26%; +84 K) with graphite, against 66 K. Those figures count as 650 °C the 2 that didn't grow below that, and the 7 that didn't decompose (1 with graphite)."], "members": [{"member": "MnP-type RhSi(011)", "note": "With shared crowding, 100 K. Any metal from the precursor by itself grows at this compound face's rates, though it would soon cover the face, so such growth may be false. The precursor's carbon has no sink in the model's main runs, so any that stays shuts the face, and limits the growth by assumption. A lack of deposition by the precursor alone, or a window's upper end, is therefore no sign that it's stable. Only bare C atoms and chains become graphite, so any other fragments can jam the face, and delay that by over 100 K. RhCl3 (which is assumed to be as volatile as RhI3) leaves as fast as its vapour pressure in the model allows at 550 to 625 °C in r²SCAN+rVV10. That rate is an upper bound, and the pressure can be several powers of ten off, so any etching, onset or end of growth there is unsure. In rev-vdW-DF2 at 275 °C more of the metal goes into Rh3Si4 than into RhSi. It counts as the film because the whole deposit is within 9 at.% of its composition. In rev-vdW-DF2 at 250 to 400 °C a dose converts or removes nearly all of the main solid in the one layer within reach, so with a deeper reach it might go on. Near or below the simulated amounts of Cl*, DFT's layers rebuild the face or react, so their saturation is unsure, and a real face may go on reacting."}, {"member": "Rh(100)", "note": "The precursor's carbon has no sink in the model's main runs, so any that stays shuts the face, and limits the growth by assumption. A lack of deposition by the precursor alone, or a window's upper end, is therefore no sign that it's stable. Only bare C atoms and chains become graphite, so any other fragments can jam the face, and delay that by over 100 K. RhCl3 (which is assumed to be as volatile as RhI3) leaves as fast as its vapour pressure in the model allows at 475 to 575 °C in rev-vdW-DF2; 550 to 650 °C in r²SCAN+rVV10; 525 to 650 °C in optB88-vdW. That rate is an upper bound, and the pressure can be several powers of ten off, so any etching, onset or end of growth there is unsure. It may be saturated, since one layer of Si or B can reduce about 70. At 50 °C in RPBE the cycles don't settle, but swing, and their mean is given. Such swings need the model's uniform layer, and may not be real.", "rev-vdW-DF2": 0.0, "r²SCAN+rVV10": 0.0, "optB88-vdW": 0.0, "RPBE": 0.0}, {"member": "Rh(111)", "note": "The precursor's carbon has no sink in the model's main runs, so any that stays shuts the face, and limits the growth by assumption. A lack of deposition by the precursor alone, or a window's upper end, is therefore no sign that it's stable. In the other limit, if its carbon can also become graphite with no barrier, which may be too easy, the precursor alone first goes on depositing at 250 °C in rev-vdW-DF2. Only bare C atoms and chains become graphite, so any other fragments can jam the face, and delay that by over 100 K. RhCl3 (which is assumed to be as volatile as RhI3) leaves as fast as its vapour pressure in the model allows at 475 to 650 °C in rev-vdW-DF2; 550 to 650 °C in r²SCAN+rVV10; 525 to 650 °C in optB88-vdW. That rate is an upper bound, and the pressure can be several powers of ten off, so any etching, onset or end of growth there is unsure. It may be saturated, since one layer of Si or B can reduce about 70. At 75 °C in RPBE the cycles don't settle, but swing, and their mean is given. Such swings need the model's uniform layer, and may not be real.", "rev-vdW-DF2": 0.0, "r²SCAN+rVV10": 0.0, "optB88-vdW": 0.0, "RPBE": 0.0}, {"member": "Rh(211)", "note": "In the model all sites are alike, and each fragment and top has the best place that was found, so on this face every site can act as the step's edge, and the terraces have no paths of their own. The precursor's carbon has no sink in the model's main runs, so any that stays shuts the face, and limits the growth by assumption. A lack of deposition by the precursor alone, or a window's upper end, is therefore no sign that it's stable. Only bare C atoms and chains become graphite, so any other fragments can jam the face, and delay that by over 100 K. RhCl3 (which is assumed to be as volatile as RhI3) leaves as fast as its vapour pressure in the model allows at 475 to 575 °C in rev-vdW-DF2; 550 to 650 °C in r²SCAN+rVV10; 525 to 650 °C in optB88-vdW. That rate is an upper bound, and the pressure can be several powers of ten off, so any etching, onset or end of growth there is unsure. It may be saturated, since one layer of Si or B can reduce about 70. Such swings need the model's uniform layer, and may not be real. Near or below the simulated amounts of Si*, DFT's layers rebuild the face or react, so their saturation is unsure, and a real face may go on reacting.", "rev-vdW-DF2": 0.0, "r²SCAN+rVV10": 0.0, "optB88-vdW": 0.0, "RPBE": 0.0}]}]}